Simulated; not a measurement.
{"series": "Pairs of Zn on a site of Ga with a defect on a site of P in zinc-blende GaP, at the charge -1", "what_changes": "the partner", "about": "These values are gathered from the members' own records, and the series may have further members that aren't given here. A pair of members is compared in the methods that have both. The methods disagree on it if two put it in opposite orders, each by more than any stated margin, and it's otherwise too close to tell if one is within that margin. Signs are counted likewise. A percentage is null where the mean size is within the margin. Agreement between methods doesn't show that they're right.", "quantities": [{"quantity": "the relaxation volume with the Fermi level tied to the valence band's edge, in Å³", "methods_and_checks": ["Plane-wave PAW DFT, from supercells' stresses, with each method on its own lattice. Against measurements, and as a share of their mean size, HSE06 missed the volumes of 12 dopants in Si, Ge, GaAs and diamond by 20% on average, the pressure shifts of 16 levels in Si, Ge, GaAs and InP by 19%, and the traceless dipoles of 6 defects in Si and diamond by 26%, with every clear sign right. Most of those levels' shifts are largely the band's own. No other host was checked, and so no oxide or nitride."], "members": [{"member": "N on a site of P", "HSE06": -22.3, "DD-r²SCAN": -22.1, "r²SCAN": -22.4}, {"member": "a vacancy of P", "HSE06": -12.4, "DD-r²SCAN": -12.5, "r²SCAN": -13.0}], "agreement": {"margin": 0.7, "all methods": {"on_each_member's_sign": {"agree": 2, "disagree": 0}, "on_each_pair's_order": {"agree": 1, "disagree": 0}}, "DD-r²SCAN against HSE06": {"on_each_member's_sign": {"agree": 2, "disagree": 0}, "on_each_pair's_order": {"agree": 1, "disagree": 0}, "mean_difference": 0.05, "mean_absolute_difference_as_percent_of_the_mean_size": 0.9, "mean_absolute_difference_in_changes_between_members_as_percent_of_their_mean_size": 3.0}, "r²SCAN against HSE06": {"on_each_member's_sign": {"agree": 2, "disagree": 0}, "on_each_pair's_order": {"agree": 1, "disagree": 0}, "mean_difference": -0.35, "mean_absolute_difference_as_percent_of_the_mean_size": 2.0, "mean_absolute_difference_in_changes_between_members_as_percent_of_their_mean_size": 5.1}}}]}